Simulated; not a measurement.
{"material": "amorphous Al₅₇Si₂₆Y₁₇ oxide", "family": "silicate, aluminate and oxynitride glasses", "design": {"Al": 57, "Mg": 0, "Sr": 0, "La": 0, "Y": 17, "Sc": 0, "Ta": 0, "Ti": 0, "nitrogen": 0}, "nominal_atomic_percent": {"Al": 21.67, "Si": 9.89, "Y": 6.46, "O": 61.98}, "method": "One small cell of this glass, which a learned potential quenched from the melt. r²SCAN in the DFT code relaxed the atoms without spin, in a cell whose volume the potential had set, and HSE06 was run on the result. A gap lies between a cell's highest filled and lowest empty levels at Γ, so tail and defect states count. The formation energy is from the elements' crystals and O₂ and N₂ molecules, with no correction. The quench is many orders of magnitude faster than any real melt's, and the glass has no hydrogen or pores, so a deposited film may be denser or lighter. This composition may crystallise or unmix when it is really melted.", "check_against_measurements": "None of these values has been checked against measurements.", "atoms_in_the_cell": {"Al": 17, "O": 49, "Si": 8, "Y": 5}, "shows_crystalline_order": false, "formation_energy_ev_per_atom": -3.169, "r2scan_gap_ev": 3.832, "hse06_gap_ev": 4.91, "relaxation": {"converged": true, "steps": 5, "energy_change_ev": -0.085, "largest_force_left_ev_per_angstrom": 0.055}, "structure_from_the_learned_potential": {"cubic_cell_side_angstrom": 10.028, "positions_angstrom": {"Al": [[6.913, 6.794, 0.097], [3.286, 5.722, 6.634], [1.86, 7.523, 4.408], [4.525, 4.844, 9.295], [3.049, 0.054, 5.529], [4.815, 1.13, 2.161], [7.657, 1.557, 0.952], [2.545, 7.261, 9.385], [2.634, 3.277, 0.961], [8.87, 8.324, 5.079], [0.942, 5.747, 1.839], [9.147, 3.284, 9.253], [6.351, 5.728, 7.146], [9.79, 6.312, 9.072], [2.731, 2.661, 3.765], [0.396, 5.537, 6.037], [7.362, 0.876, 4.152]], "O": [[8.066, 1.621, 2.647], [5.283, 7.3, 4.131], [1.912, 4.607, 6.415], [2.067, 2.837, 9.396], [3.349, 8.879, 9.361], [4.898, 5.062, 6.382], [0.663, 9.99, 1.739], [7.456, 2.763, 9.549], [2.056, 6.598, 2.95], [6.202, 0.878, 8.215], [4.895, 3.212, 8.639], [9.416, 9.733, 4.082], [7.291, 4.288, 6.62], [7.862, 2.159, 5.339], [6.816, 6.34, 1.778], [1.167, 6.557, 0.292], [9.618, 4.103, 5.205], [3.112, 1.834, 5.334], [9.479, 2.799, 7.528], [1.787, 0.067, 6.812], [8.299, 0.02, 0.297], [6.106, 5.68, 8.952], [9.387, 4.799, 9.943], [3.363, 5.926, 8.431], [3.852, 4.049, 3.861], [1.987, 9.37, 4.11], [1.177, 7.74, 8.201], [5.82, 1.646, 0.755], [2.92, 7.078, 5.662], [0.305, 7.124, 5.14], [1.022, 1.823, 3.666], [0.475, 0.125, 8.973], [9.288, 9.018, 6.836], [1.416, 4.019, 2.072], [3.281, 2.025, 2.154], [7.18, 4.523, 3.592], [4.576, 9.328, 5.718], [4.558, 9.507, 1.75], [3.939, 7.066, 0.82], [6.399, 7.478, 6.662], [5.694, 1.451, 3.676], [8.374, 7.375, 9.366], [5.996, 8.319, 9.852], [9.329, 5.581, 2.552], [7.107, 9.321, 5.027], [3.957, 4.457, 0.872], [9.507, 5.738, 7.446], [7.96, 7.095, 4.179], [9.615, 2.085, 0.545]], "Si": [[4.49, 8.581, 0.448], [5.756, 8.295, 5.289], [8.569, 3.354, 6.24], [9.892, 0.446, 0.398], [0.744, 0.228, 3.371], [5.953, 2.136, 9.145], [0.706, 9.179, 7.649], [7.787, 5.969, 3.064]], "Y": [[9.428, 3.357, 3.038], [4.265, 5.973, 2.728], [5.7, 3.484, 4.907], [7.385, 9.107, 8.232], [1.893, 2.54, 7.364]]}}, "structure_relaxed_by_dft": {"cubic_cell_side_angstrom": 10.028, "positions_angstrom": {"Al": [[6.916, 6.81, 0.094], [3.294, 5.735, 6.637], [1.872, 7.509, 4.402], [4.514, 4.874, 9.327], [3.032, 0.041, 5.541], [4.818, 1.107, 2.154], [7.66, 1.565, 0.953], [2.542, 7.266, 9.379], [2.623, 3.266, 0.951], [8.87, 8.318, 5.087], [0.946, 5.742, 1.835], [9.167, 3.29, 9.278], [6.341, 5.72, 7.159], [9.786, 6.307, 9.073], [2.755, 2.649, 3.748], [0.401, 5.57, 6.058], [7.387, 0.866, 4.148]], "O": [[8.084, 1.633, 2.647], [5.273, 7.315, 4.12], [1.913, 4.617, 6.416], [2.044, 2.879, 9.368], [3.34, 8.881, 9.367], [4.899, 5.061, 6.369], [0.644, 9.973, 1.743], [7.47, 2.776, 9.57], [2.075, 6.578, 2.948], [6.228, 0.927, 8.189], [4.886, 3.232, 8.68], [9.404, 9.741, 4.083], [7.282, 4.273, 6.62], [7.889, 2.179, 5.313], [6.833, 6.354, 1.777], [1.164, 6.554, 0.287], [9.619, 4.126, 5.228], [3.105, 1.818, 5.323], [9.475, 2.814, 7.536], [1.761, 0.067, 6.81], [8.287, 0.027, 0.303], [6.105, 5.682, 8.962], [9.376, 4.811, 9.955], [3.358, 5.924, 8.43], [3.877, 4.03, 3.859], [1.982, 9.361, 4.104], [1.188, 7.715, 8.167], [5.828, 1.625, 0.749], [2.919, 7.097, 5.676], [0.314, 7.139, 5.135], [1.024, 1.811, 3.658], [0.461, 0.085, 8.986], [9.278, 9.003, 6.849], [1.413, 4.004, 2.083], [3.283, 2.008, 2.137], [7.192, 4.532, 3.587], [4.581, 9.349, 5.716], [4.56, 9.486, 1.747], [3.963, 7.04, 0.793], [6.384, 7.478, 6.665], [5.712, 1.44, 3.667], [8.373, 7.379, 9.349], [5.983, 8.328, 9.827], [9.336, 5.574, 2.559], [7.108, 9.322, 5.044], [3.937, 4.448, 0.893], [9.494, 5.73, 7.451], [7.975, 7.088, 4.18], [9.631, 2.075, 0.549]], "Si": [[4.477, 8.563, 0.439], [5.744, 8.298, 5.289], [8.571, 3.363, 6.245], [9.877, 0.438, 0.403], [0.739, 0.218, 3.371], [5.967, 2.161, 9.152], [0.702, 9.156, 7.65], [7.798, 5.978, 3.058]], "Y": [[9.421, 3.368, 3.073], [4.282, 5.972, 2.702], [5.711, 3.476, 4.913], [7.357, 9.112, 8.223], [1.841, 2.548, 7.345]]}}, "run_times": ["a learned potential's quench at 7 K/ps in LAMMPS, 4 melts to a run, 4 runs (397 to 400 atoms): 4,250 to 4,301 s each on 4 vCPUs (AMD EPYC).", "a learned potential's quench of 6 small cells in LAMMPS (79 atoms): 260 s on 4 vCPUs (AMD EPYC).", "r²SCAN relaxation, 6 runs (79 to 81 atoms): 23 to 72 s each on 16 vCPUs (AMD EPYC, Intel Xeon).", "r²SCAN single point, 6 runs (79 to 81 atoms): 7 to 19 s each on 16 vCPUs (AMD EPYC, Intel Xeon).", "HSE06 single point, 6 runs (79 to 81 atoms): 12 to 44 s each on 16 vCPUs (AMD EPYC, Intel Xeon)."]}